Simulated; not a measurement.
{"formula": "LaZnIn3", "space_group": "I4mm", "property": "Bader charges", "method": {"name": "r²SCAN, with Bader's analysis of the density", "program": "our DFT code", "known_error": "In our tests on over 100 crystals, our DFT code's and VASP's mean charges of an element differed by 0.01 e in the median, and by about 0.3 e at most, in perchlorates, where our DFT code's match a calculation with all the electrons."}, "notes": ["Sites are numbered by element in the order of the structure's list, and are given only where an element's atoms differ by 0.05 e or more.", "A Bader charge is not an oxidation state: in a salt it's usually smaller, and in an alloy it also counts how the atoms share the space.", "Our own script averages the atoms' charges, and gives any maximum of the density on a bond between two like atoms of a non-metal or metalloid to those atoms.", "Electrons between the atoms, as in an electride, count as an atom's unless the density has a maximum there."], "structure": {"cell": {"a": 4.652, "c": 11.523}, "sites": [["La", "2a", 0, 0, 0], ["Zn", "2a", 0, 0, 0.3833], ["In", "2a", 0, 0, 0.6045], ["In", "4b", 0, 0.5, 0.2603]], "relaxed_in": "r²SCAN", "starting_structure": "a guess, made by putting other elements into a known structure and scaling its cell"}, "values": {"mean_charges_e": {"La": 1.44, "Zn": -0.35, "In": -0.36}, "charges_of_unlike_sites_e": {"In1": -0.53, "In2": -0.28}, "mean_basin_volumes_Å3": {"La": 26.1, "Zn": 19.4, "In": 26.4}}, "ground_state": {"method": "r²SCAN", "program": "our DFT code", "energy_above_hull_meV_per_atom": 30, "magnetic_order": "none"}, "run_times": {"this_property": ["Our DFT code, r²SCAN single point with Bader charges (5 atoms, 864 k-points): 22 s on 4 vCPUs (AMD EPYC)."]}}